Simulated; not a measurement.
{"material": "amorphous Si₇₄La₂₆ oxynitride with 17% N", "family": "silicate, aluminate and oxynitride glasses", "design": {"Al": 0, "Mg": 0, "Sr": 0, "La": 26, "Y": 0, "Sc": 0, "Ta": 0, "Ti": 0, "nitrogen": 17}, "nominal_atomic_percent": {"Si": 27.17, "La": 9.55, "O": 52.52, "N": 10.76}, "method": "One small cell of this glass, which a learned potential quenched from the melt. r²SCAN in the DFT code relaxed the atoms without spin, in a cell whose volume the potential had set, and HSE06 was run on the result. A gap lies between a cell's highest filled and lowest empty levels at Γ, so tail and defect states count. The formation energy is from the elements' crystals and O₂ and N₂ molecules, with no correction. The quench is many orders of magnitude faster than any real melt's, and the glass has no hydrogen or pores, so a deposited film may be denser or lighter. This composition may crystallise, unmix or lose nitrogen when it is really melted.", "check_against_measurements": "None of these values has been checked against measurements.", "atoms_in_the_cell": {"La": 7, "N": 9, "O": 41, "Si": 22}, "shows_crystalline_order": false, "formation_energy_ev_per_atom": -2.746, "r2scan_gap_ev": 3.685, "hse06_gap_ev": 4.992, "relaxation": {"converged": true, "steps": 9, "energy_change_ev": -0.118, "largest_force_left_ev_per_angstrom": 0.014}, "structure_from_the_learned_potential": {"cubic_cell_side_angstrom": 10.396, "positions_angstrom": {"La": [[10.263, 6.15, 2.693], [9.487, 4.326, 5.902], [5.585, 3.035, 6.928], [2.874, 9.252, 1.001], [5.79, 6.525, 2.761], [5.248, 8.932, 6.629], [1.663, 1.187, 4.684]], "N": [[9.383, 6.982, 0.667], [2.996, 2.788, 1.128], [4.8, 3.663, 9.288], [8.4, 2.034, 1.47], [0.341, 2.569, 0.015], [0.581, 1.957, 2.726], [9.904, 6.967, 5.482], [7.188, 7.576, 6.487], [4.9, 8.962, 9.143]], "O": [[5.687, 0.67, 7.776], [8.78, 0.26, 7.877], [0.408, 5.619, 9.155], [5.258, 6.316, 10.384], [0.346, 9.387, 6.704], [2.23, 5.79, 4.498], [5.015, 8.347, 1.383], [1.865, 7.81, 10.002], [6.047, 0.078, 4.567], [7.267, 4.854, 6.418], [6.69, 0.489, 10.313], [4.34, 7.502, 4.392], [8.616, 1.226, 4.034], [8.333, 9.17, 4.7], [8.251, 5.929, 8.583], [1.342, 3.498, 5.568], [7.996, 2.437, 6.539], [3.424, 10.368, 3.234], [0.995, 4.531, 1.803], [10.356, 2.353, 7.696], [9.157, 3.788, 3.657], [1.545, 7.124, 7.401], [7.196, 8.113, 10.211], [7.225, 10.122, 2.399], [1.955, 8.342, 5.165], [3.075, 5.724, 8.963], [9.574, 8.485, 8.917], [2.944, 3.308, 3.694], [2.451, 2.413, 8.788], [3.955, 4.275, 5.944], [8.848, 4.492, 0.316], [0.841, 0.272, 8.944], [2.151, 7.615, 2.647], [9.024, 9.85, 0.625], [8.248, 2.487, 9.192], [5.064, 1.999, 2.981], [3.934, 1.201, 5.403], [4.202, 1.017, 10.029], [7.874, 6.74, 3.825], [5.552, 5.962, 7.952], [4.878, 4.555, 2.365]], "Si": [[2.666, 4.278, 5.015], [3.664, 2.589, 9.92], [5.434, 0.192, 9.31], [2.746, 7.335, 4.127], [0.941, 1.925, 8.979], [4.041, 3.204, 2.462], [10.112, 9.772, 8.145], [7.107, 6.138, 7.391], [1.715, 6.616, 8.95], [9.307, 2.308, 2.966], [4.634, 5.334, 9.196], [7.594, 10.365, 3.947], [9.325, 5.796, 9.845], [5.59, 7.949, 10.293], [8.751, 1.854, 7.793], [8.791, 8.369, 10.363], [7.807, 0.465, 1.077], [1.265, 2.971, 1.48], [0.753, 7.859, 6.199], [9.057, 2.903, 0.153], [8.315, 7.583, 5.181], [4.623, 0.778, 3.978]]}}, "structure_relaxed_by_dft": {"cubic_cell_side_angstrom": 10.396, "positions_angstrom": {"La": [[10.291, 6.133, 2.722], [9.48, 4.293, 5.891], [5.539, 3.041, 6.872], [2.838, 9.26, 1.053], [5.823, 6.527, 2.727], [5.288, 8.895, 6.641], [1.704, 1.216, 4.681]], "N": [[9.323, 6.98, 0.701], [3.001, 2.794, 1.098], [4.792, 3.672, 9.265], [8.418, 2.015, 1.478], [0.337, 2.58, 0.004], [0.612, 1.92, 2.7], [9.908, 6.968, 5.492], [7.194, 7.545, 6.503], [4.917, 8.971, 9.095]], "O": [[5.711, 0.702, 7.771], [8.775, 0.226, 7.847], [0.385, 5.616, 9.224], [5.25, 6.337, 10.375], [0.356, 9.354, 6.726], [2.219, 5.782, 4.423], [4.985, 8.382, 1.358], [1.862, 7.816, 10.032], [6.073, 0.143, 4.579], [7.273, 4.834, 6.462], [6.665, 0.48, 10.324], [4.357, 7.475, 4.337], [8.683, 1.185, 4.029], [8.298, 9.144, 4.7], [8.219, 5.933, 8.624], [1.378, 3.512, 5.56], [7.989, 2.41, 6.523], [3.44, 0.035, 3.323], [0.989, 4.508, 1.808], [10.333, 2.345, 7.686], [9.192, 3.753, 3.648], [1.52, 7.084, 7.447], [7.174, 8.147, 10.217], [7.236, 10.115, 2.401], [2.013, 8.286, 5.234], [3.056, 5.716, 9.002], [9.572, 8.462, 8.925], [2.947, 3.297, 3.662], [2.445, 2.402, 8.768], [3.99, 4.349, 5.856], [8.817, 4.471, 0.327], [0.816, 0.278, 8.947], [2.103, 7.689, 2.691], [9.012, 9.853, 0.605], [8.244, 2.443, 9.191], [5.088, 2.038, 2.953], [4.014, 1.361, 5.419], [4.194, 1.018, 9.996], [7.873, 6.697, 3.857], [5.522, 5.987, 7.94], [4.855, 4.582, 2.334]], "Si": [[2.681, 4.292, 4.968], [3.662, 2.59, 9.893], [5.431, 0.204, 9.285], [2.762, 7.329, 4.125], [0.926, 1.933, 8.967], [4.043, 3.224, 2.437], [10.105, 9.755, 8.154], [7.089, 6.116, 7.42], [1.695, 6.601, 9.001], [9.342, 2.275, 2.959], [4.621, 5.347, 9.195], [7.605, 10.368, 3.949], [9.29, 5.794, 9.885], [5.57, 7.971, 10.279], [8.73, 1.826, 7.777], [8.775, 8.366, 10.366], [7.797, 0.461, 1.069], [1.279, 2.963, 1.464], [0.771, 7.828, 6.224], [9.042, 2.887, 0.146], [8.317, 7.556, 5.19], [4.656, 0.866, 4.006]]}}, "run_times": ["a learned potential's quench at 7 K/ps in LAMMPS, 4 melts to a run, 4 runs (398 to 400 atoms): 3,943 to 4,114 s each on 4 vCPUs (AMD EPYC).", "a learned potential's quench of 6 small cells in LAMMPS (79 atoms): 288 s on 4 vCPUs (AMD EPYC).", "r²SCAN relaxation, 6 runs (79 atoms): 41 to 116 s each on 16 vCPUs (AMD EPYC).", "r²SCAN single point, 6 runs (79 atoms): 7 to 13 s each on 16 vCPUs (AMD EPYC, Intel Xeon).", "HSE06 single point, 6 runs (79 atoms): 14 to 27 s each on 16 vCPUs (AMD EPYC, Intel Xeon)."]}